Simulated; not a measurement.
{"material": "Pnma Sb₂Se₃(101) on R-3m KPrO₂(10-14)", "family": "junctions of semiconductors and insulators", "design": {"substrate": "KPrO2", "film": "Sb2Se3", "fit": 1}, "method": "One abrupt interface between two stoichiometric slabs in vacuum, at 0 K, with the film strained to the substrate. Indices are on the axes of each space group's standard setting. Each crystal was relaxed beforehand in r²SCAN+rVV10 in VASP. The learned potential PET-MAD ranked its faces and endings, and with D3 chose the arrangement, and but for magnetic metals and some other magnets set the film's thinning and inner displacements and each slab's far face, which DFT holds as they are. r²SCAN+rVV10 in our DFT code (PAW, 480 eV, dipole correction) relaxed up to 6 Å on each side of the interface, and the same atoms of each slab alone, for up to three pairs of endings. The values are those of the pair with the highest work of separation less the cost of its two cuts, which is the potential's less what the bare slabs gain in DFT. Band edges are those of the unstrained bulk crystals in HSE06, plus any spin–orbit shift from r²SCAN in VASP, lined up by the atoms' potentials in each slab's middle, and followed to the interface along any field there.", "check_against_measurements": {"summary": "The valence offsets were compared with published measurements on 103 pairs, whatever face was measured, and the conduction offsets on 40, many of them derived from measured gaps. They were 0.91 and 0.93 eV off (root mean square). Half of the valence offsets were within 0.38 eV, but 19 missed by over 1 eV, and the worst by 3.9 eV. Sorted afterwards, those with a face that is said to be made neutral by a partly filled plane, or with a warning of a field, did no better than predicting no change, and those with a gap of over 6 eV were about 1.2 eV off. The work and the dipole are unchecked. About a fifth of the library was added after this comparison: most of its magnets, ordered alloys and semimetals, every crystal of over 24 atoms, and those with Pr, Nd or a noble gas.", "properties": {"valence offset": {"bar": "missed, with a mean error in a change of 0.92 eV, against a bar of 0.35 and 1.76 for predicting no change", "least_change_taken_as_resolved": "0.95 eV"}, "conduction offset": {"bar": "missed, with a mean error in a change of 0.70 eV, against a bar of 0.35 and 1.42 for predicting no change", "least_change_taken_as_resolved": "0.95 eV"}}}, "warnings": ["The 4f electrons of Pr are held in the core, as for a trivalent atom, by pslibrary's PAW files with an added f projector that was set by agreement with VASP.", "In real KPrO₂, 4f levels can lie inside this gap, which may then be narrower by over 1 eV, with a higher valence edge, and neither code has them.", "Nothing tests how far the two crystals would react in time, or whether this interface could be grown. Other faces, endings or oxygen contents can give very different values."], "caution": "Some of these results are doubtful; see the notes after them.", "substrate": {"formula": "KPrO2", "space_group": "R-3m", "lattice_lengths_A": [3.647, 3.647, 18.618], "face": "(10-14)", "cells_in_the_ending": 1, "outer_planes_before_relaxing": "KPrO, O at 0.4 Å, KPrO at 2.7 Å, O at 3.0 Å", "on_the_relaxed_bare_face": "each element's outermost atom lies at a depth of 0.0 Å for K, 0.1 Å for O and 0.2 Å for Pr", "hse06_gap_eV": 5.02, "r2scan_rvv10_gap_without_spin_orbit_coupling_eV": 4.01, "spin_orbit_coupling_included": true, "bare_ionisation_energy_eV": 4.92, "bare_electron_affinity_eV": -0.1}, "film": {"formula": "Sb2Se3", "space_group": "Pnma", "lattice_lengths_A": [11.993, 3.991, 11.636], "face": "(101)", "cells_in_the_ending": 1, "outer_planes_before_relaxing": "Se, Se at 1.4 Å, Sb at 1.8 Å, SbSe at 2.2 Å", "on_the_relaxed_bare_face": "each element's outermost atom lies at a depth of 0.0 Å for Se and 1.6 Å for Sb", "note": "The lattice lengths are the unstrained crystal's, and the bare levels the strained film's.", "hse06_gap_eV": 1.34, "r2scan_rvv10_gap_without_spin_orbit_coupling_eV": 1.12, "spin_orbit_coupling_included": true, "bare_ionisation_energy_eV": 5.96, "bare_electron_affinity_eV": 4.62}, "fit": "2 cells of Sb₂Se₃(101) on 5 of KPrO₂(10-14), with [010] along [3-2-1-1], in 136.8 Å² and 260 atoms; the film is strained by +4.7% and −2.0% in the plane and −1.3% along its normal", "values": {"valence_offset_eV": 0.87, "conduction_offset_eV": -2.81, "work_of_separation_J_per_m2": 0.45, "shortest_distance_across_A": 1.95, "interface_dipole_eV": 1.91, "alignment": "straddling (type I), with the lower conduction edge in Sb₂Se₃ and the higher valence edge in Sb₂Se₃"}, "standard_errors": {}, "definitions": {"valence_offset_eV": "The film's valence edge less the substrate's.", "conduction_offset_eV": "The film's conduction edge less the substrate's.", "work_of_separation_J_per_m2": "The energy to part the interface into two relaxed slabs, with the film still strained.", "shortest_distance_across_A": "The shortest distance between an atom of the substrate and one of the film.", "interface_dipole_eV": "How far joining raises the film's levels against the substrate's, from where a common vacuum level puts them."}, "search": ["the learned potential PET-MAD, with D3's dispersion, relaxed 32 placings, and has a work of separation of 0.56 J/m² for this one", "KPrO₂ ends, before relaxing and in one cell of its face, in KPrO, O at 0.4 Å, KPrO at 2.7 Å, O at 3.0 Å", "Sb₂Se₃ ends, before relaxing and in one cell of its face, in Se, Se at 1.4 Å, Sb at 1.8 Å, SbSe at 2.2 Å", "the potential has no spin, and was given La in place of Pr"], "other_endings": [], "bonding": "shortest distance across 1.95 Å (Sb–O, the film's atom first); contacts within 1.17 times their covalent radii and 0.7 Å of both atoms' shortest: Sb–O 0.7 per nm² at 1.95 Å, Se–Pr 2.9 per nm² at 3.26–3.77 Å, Se–K 5.1 per nm² at 3.34–3.53 Å", "structure": {"cell_A": [[3.647, 7.5, 0.0], [-14.588, 7.5, 0.0], [0.0, 0.0, 57.6]], "symbols": "O K Pr O O K Pr O O K Pr O O K Pr O O K Pr O O K Pr O O K Pr O O K Pr O O K Pr O O K Pr O O K Pr O O K Pr O O K Pr O O K Pr O O K Pr O O K Pr O O K Pr O O K Pr O O K Pr O O K Pr O O K Pr O O K Pr O O K Pr O O K Pr O O K Pr O O K Pr O O K Pr O O K Pr O O K Pr O O K Pr O O K Pr O O K Pr O O K Pr O O K Pr O O K Pr O Se Se Sb Se Sb Sb Se Sb Se Se Se Se Sb Se Sb Sb Se Sb Se Se Se Se Sb Se Sb Sb Se Sb Se Se Se Se Sb Se Sb Sb Se Sb Se Se Se Se Sb Se Sb Sb Se Sb Se Se Se Se Sb Se Sb Sb Se Sb Se Se Se Se Sb Se Sb Sb Se Sb Se Se Se Se Sb Se Sb Sb Se Sb Se Se Se Se Sb Se Sb Sb Se Sb Se Se Se Se Sb Se Sb Sb Se Sb Se Se Se Se Sb Se Sb Sb Se Sb Se Se Se Se Sb Se Sb Sb Se Sb Se Se", "substrate_atoms": 140, "positions_from_the_learned_potential_A": [[-9.12, 13.99, 7.25], [-7.29, 11.82, 7.14], [-7.3, 7.96, 7.32], [-9.12, 9.63, 7.5], [-7.29, 8.25, 9.67], [-9.12, 13.59, 9.93], [-9.12, 9.88, 9.87], [-7.29, 11.45, 10.12], [-9.12, 10.06, 12.37], [-7.29, 7.91, 12.56], [-7.29, 11.66, 12.56], [-9.12, 13.25, 12.75], [-7.29, 11.83, 14.98], [-9.12, 9.68, 15.17], [-9.12, 13.43, 15.17], [-7.29, 7.53, 15.36], [-9.12, 13.61, 17.6], [-7.29, 11.45, 17.79], [-7.29, 7.7, 17.79], [-9.12, 9.3, 17.97], [-7.28, 7.87, 20.17], [-9.14, 13.24, 20.43], [-9.13, 9.48, 20.47], [-7.29, 11.05, 20.63], [-9.11, 9.69, 22.76], [-10.94, 7.47, 23.22], [-10.92, 11.3, 23.12], [-9.09, 12.78, 22.97], [-9.12, 6.49, 7.25], [-7.29, 4.32, 7.14], [-3.65, 7.96, 7.32], [-5.47, 9.63, 7.5], [-3.65, 8.25, 9.67], [-9.12, 6.09, 9.93], [-5.47, 9.88, 9.87], [-7.29, 3.95, 10.12], [-5.47, 10.06, 12.37], [-3.65, 7.91, 12.56], [-7.29, 4.16, 12.56], [-9.12, 5.75, 12.75], [-7.29, 4.33, 14.98], [-5.47, 9.68, 15.17], [-9.12, 5.93, 15.17], [-3.65, 7.53, 15.36], [-9.12, 6.11, 17.6], [-7.29, 3.95, 17.79], [-3.65, 7.7, 17.79], [-5.47, 9.3, 17.97], [-3.63, 7.87, 20.17], [-9.14, 5.72, 20.34], [-5.47, 9.47, 20.48], [-3.6, 11.06, 20.65], [-5.42, 9.68, 22.79], [-7.33, 7.52, 23.23], [-7.3, 11.34, 23.05], [-9.1, 5.27, 22.81], [-5.47, 6.49, 7.25], [-3.64, 4.32, 7.14], [-0.0, 7.96, 7.32], [-1.82, 9.63, 7.5], [0.0, 8.25, 9.67], [-5.47, 6.09, 9.93], [-1.83, 9.88, 9.87], [-3.65, 3.95, 10.12], [-1.82, 10.06, 12.37], [-0.0, 7.91, 12.56], [-3.65, 4.16, 12.56], [-5.47, 5.75, 12.75], [-3.65, 4.33, 14.98], [-1.82, 9.68, 15.17], [-5.47, 5.93, 15.17], [-0.0, 7.53, 15.36], [-5.47, 6.11, 17.6], [-3.65, 3.95, 17.79], [-0.0, 7.7, 17.79], [-1.82, 9.3, 17.97], [0.01, 7.87, 20.18], [-5.46, 5.74, 20.46], [-1.82, 9.45, 20.51], [-3.65, 3.58, 20.71], [-1.82, 9.68, 22.85], [-3.67, 7.53, 23.42], [-7.31, 3.87, 23.04], [-5.45, 5.32, 23.11], [1.82, 6.49, 7.25], [-10.94, 11.82, 7.14], [-10.94, 7.96, 7.32], [-12.77, 9.63, 7.5], [-10.94, 8.25, 9.67], [1.83, 6.09, 9.93], [-12.77, 9.88, 9.87], [-10.94, 11.45, 10.12], [-12.76, 10.06, 12.37], [-10.94, 7.91, 12.56], [-10.94, 11.66, 12.56], [1.82, 5.75, 12.75], [-10.94, 11.83, 14.98], [-12.76, 9.68, 15.17], [1.82, 5.93, 15.17], [-10.94, 7.53, 15.36], [1.82, 6.11, 17.6], [-10.94, 11.45, 17.79], [-10.94, 7.7, 17.79], [-12.76, 9.3, 17.97], [-10.95, 7.87, 20.16], [1.85, 5.73, 20.48], [-12.77, 9.48, 20.49], [-10.96, 11.07, 20.67], [-12.78, 9.69, 22.8], [-14.56, 7.49, 23.54], [0.01, 3.83, 23.12], [1.84, 5.26, 23.11], [-1.83, 6.49, 7.25], [0.0, 4.32, 7.14], [-0.0, 0.46, 7.32], [-1.82, 2.13, 7.5], [0.0, 0.75, 9.67], [-1.82, 6.09, 9.93], [-1.83, 2.38, 9.87], [-0.0, 3.95, 10.12], [-1.82, 2.56, 12.37], [-0.0, 0.41, 12.56], [-0.0, 4.16, 12.56], [-1.82, 5.75, 12.75], [-0.0, 4.33, 14.98], [-1.82, 2.18, 15.17], [-1.82, 5.93, 15.17], [-0.0, 0.03, 15.36], [-1.82, 6.11, 17.6], [-0.0, 3.95, 17.79], [-0.0, 0.2, 17.79], [-1.82, 1.8, 17.97], [-0.01, 0.38, 20.16], [-1.82, 5.74, 20.49], [-1.81, 1.96, 20.51], [-0.02, 3.58, 20.67], [-1.83, 2.18, 22.84], [0.07, 7.49, 23.32], [-3.65, 3.84, 23.09], [-1.83, 5.32, 23.14], [2.51, 6.6, 50.46], [-12.01, 7.12, 49.3], [0.23, 0.75, 48.87], [-8.96, 5.43, 48.9], [-4.75, 10.35, 48.46], [-8.59, 12.46, 47.53], [-5.36, 3.67, 47.51], [-0.75, 8.4, 46.91], [-10.75, 13.46, 46.53], [-1.93, 1.99, 46.2], [-5.12, 10.51, 45.88], [-10.82, 6.52, 45.38], [-6.25, 4.09, 45.13], [-1.65, 8.83, 44.53], [-13.02, 7.58, 44.52], [-2.36, 2.16, 43.54], [1.93, 7.04, 43.41], [-7.32, 11.76, 43.09], [-9.68, 12.95, 42.72], [-4.56, 10.31, 42.44], [-9.99, 6.1, 41.36], [-4.87, 3.47, 41.08], [-7.23, 4.65, 40.71], [-1.89, 1.88, 40.39], [2.4, 6.76, 40.26], [-1.51, 8.84, 39.29], [-12.9, 7.58, 39.28], [-8.28, 12.3, 38.69], [-3.71, 9.86, 38.37], [-9.45, 5.87, 37.93], [1.98, 6.91, 37.63], [-3.76, 2.91, 37.18], [-13.78, 7.99, 36.87], [-9.16, 12.69, 36.28], [-5.95, 3.94, 36.27], [-9.88, 6.02, 35.3], [-5.59, 10.9, 35.17], [-0.24, 8.12, 34.85], [-2.61, 9.31, 34.48], [2.52, 6.68, 34.2], [-2.92, 2.46, 33.11], [-12.38, 7.33, 32.83], [-0.16, 1.02, 32.46], [-9.41, 5.74, 32.15], [-5.11, 10.62, 32.02], [-9.03, 12.7, 31.05], [-5.62, 3.87, 30.87], [-1.11, 8.64, 30.28], [-11.18, 13.78, 29.98], [-2.22, 2.21, 29.45], [-5.36, 10.72, 29.3], [-11.26, 6.81, 29.06], [-6.56, 4.32, 28.5], [-1.96, 9.05, 27.86], [-13.47, 7.85, 28.2], [-2.65, 2.35, 26.9], [1.57, 7.29, 26.43], [-7.42, 11.91, 27.2], [-9.72, 12.93, 26.15], [-9.31, 5.84, 25.77], [0.69, 2.85, 50.46], [-10.19, 10.87, 49.3], [2.05, 4.5, 48.87], [-7.14, 9.18, 48.9], [-6.58, 6.6, 48.46], [-10.42, 8.71, 47.53], [-3.54, 7.42, 47.51], [-2.57, 4.65, 46.91], [-12.58, 9.71, 46.53], [-0.1, 5.74, 46.2], [-6.94, 6.76, 45.88], [-8.99, 10.27, 45.38], [-4.43, 7.84, 45.13], [-3.47, 5.08, 44.53], [-11.2, 11.33, 44.52], [-0.54, 5.91, 43.54], [0.11, 3.29, 43.41], [-9.14, 8.01, 43.09], [-11.51, 9.2, 42.72], [-6.38, 6.56, 42.44], [-8.17, 9.85, 41.36], [-3.04, 7.22, 41.08], [-5.41, 8.4, 40.71], [-0.07, 5.63, 40.39], [0.58, 3.01, 40.26], [-3.34, 5.09, 39.29], [-11.08, 11.33, 39.28], [-10.1, 8.55, 38.69], [-5.54, 6.11, 38.37], [-7.63, 9.62, 37.93], [0.15, 3.16, 37.63], [-1.94, 6.66, 37.18], [-11.95, 11.74, 36.87], [-10.98, 8.94, 36.28], [-4.13, 7.69, 36.27], [-8.05, 9.77, 35.3], [-7.41, 7.15, 35.17], [-2.07, 4.37, 34.85], [-4.43, 5.56, 34.48], [0.69, 2.93, 34.2], [-1.1, 6.21, 33.11], [-10.56, 11.08, 32.83], [1.66, 4.77, 32.46], [-7.58, 9.49, 32.15], [-6.93, 6.87, 32.02], [-10.85, 8.95, 31.05], [-3.8, 7.63, 30.87], [-2.92, 4.91, 30.28], [-13.05, 9.92, 30.01], [-0.39, 5.94, 29.47], [-7.19, 6.96, 29.3], [-9.43, 10.55, 29.08], [-4.77, 8.07, 28.5], [-3.8, 5.31, 27.86], [-11.41, 11.53, 27.67], [-0.83, 6.07, 26.93], [-0.21, 3.49, 26.49], [-9.26, 8.19, 27.17], [-11.43, 9.32, 26.1], [-7.23, 9.5, 25.94]], "relaxed_positions_A": [[-9.12, 13.99, 7.25], [-7.29, 11.82, 7.14], [-7.3, 7.96, 7.32], [-9.12, 9.63, 7.5], [-7.29, 8.25, 9.67], [-9.12, 13.59, 9.93], [-9.12, 9.88, 9.87], [-7.29, 11.45, 10.12], [-9.12, 10.06, 12.37], [-7.29, 7.91, 12.56], [-7.29, 11.66, 12.56], [-9.12, 13.25, 12.75], [-7.29, 11.83, 14.98], [-9.12, 9.68, 15.17], [-9.12, 13.43, 15.17], [-7.29, 7.53, 15.36], [-9.12, 13.61, 17.6], [-7.29, 11.45, 17.79], [-7.29, 7.7, 17.79], [-9.12, 9.3, 17.97], [-7.28, 7.85, 20.21], [-9.13, 13.2, 20.37], [-9.13, 9.42, 20.42], [-7.29, 11.01, 20.6], [-9.15, 9.62, 22.75], [-10.98, 7.43, 23.12], [-10.9, 11.25, 23.0], [-9.12, 12.74, 22.94], [-9.12, 6.49, 7.25], [-7.29, 4.32, 7.14], [-3.65, 7.96, 7.32], [-5.47, 9.63, 7.5], [-3.65, 8.25, 9.67], [-9.12, 6.09, 9.93], [-5.47, 9.88, 9.87], [-7.29, 3.95, 10.12], [-5.47, 10.06, 12.37], [-3.65, 7.91, 12.56], [-7.29, 4.16, 12.56], [-9.12, 5.75, 12.75], [-7.29, 4.33, 14.98], [-5.47, 9.68, 15.17], [-9.12, 5.93, 15.17], [-3.65, 7.53, 15.36], [-9.12, 6.11, 17.6], [-7.29, 3.95, 17.79], [-3.65, 7.7, 17.79], [-5.47, 9.3, 17.97], [-3.6, 7.84, 20.23], [-9.15, 5.7, 20.3], [-5.48, 9.42, 20.43], [-3.61, 11.05, 20.62], [-5.41, 9.64, 22.77], [-7.37, 7.5, 23.15], [-7.3, 11.26, 22.94], [-9.13, 5.25, 22.79], [-5.47, 6.49, 7.25], [-3.64, 4.32, 7.14], [-0.0, 7.96, 7.32], [-1.82, 9.63, 7.5], [0.0, 8.25, 9.67], [-5.47, 6.09, 9.93], [-1.83, 9.88, 9.87], [-3.65, 3.95, 10.12], [-1.82, 10.06, 12.37], [0.0, 7.91, 12.56], [-3.65, 4.16, 12.56], [-5.47, 5.75, 12.75], [-3.65, 4.33, 14.98], [-1.82, 9.68, 15.17], [-5.47, 5.93, 15.17], [0.0, 7.53, 15.36], [-5.47, 6.11, 17.6], [-3.65, 3.95, 17.79], [0.0, 7.7, 17.79], [-1.82, 9.3, 17.97], [-0.0, 7.85, 20.24], [-5.47, 5.73, 20.41], [-1.83, 9.42, 20.44], [-3.64, 3.6, 20.74], [-1.79, 9.63, 22.86], [-3.82, 7.57, 23.36], [-7.34, 3.85, 22.91], [-5.44, 5.29, 23.06], [1.82, 6.49, 7.25], [-10.94, 11.82, 7.14], [-10.94, 7.96, 7.32], [-12.77, 9.63, 7.5], [-10.94, 8.25, 9.67], [1.83, 6.09, 9.93], [-12.77, 9.88, 9.87], [-10.94, 11.45, 10.12], [-12.76, 10.06, 12.37], [-10.94, 7.91, 12.56], [-10.94, 11.66, 12.56], [1.82, 5.75, 12.75], [-10.94, 11.83, 14.98], [-12.76, 9.68, 15.17], [1.82, 5.93, 15.17], [-10.94, 7.53, 15.36], [1.82, 6.11, 17.6], [-10.94, 11.45, 17.79], [-10.94, 7.7, 17.79], [-12.76, 9.3, 17.97], [-10.98, 7.86, 20.2], [1.85, 5.7, 20.42], [-12.76, 9.43, 20.42], [-10.97, 11.04, 20.66], [-12.83, 9.59, 22.8], [-14.53, 7.39, 23.29], [0.12, 3.61, 23.07], [1.77, 5.21, 23.04], [-1.83, 6.49, 7.25], [0.0, 4.32, 7.14], [-0.0, 0.46, 7.32], [-1.82, 2.13, 7.5], [0.0, 0.75, 9.67], [-1.82, 6.09, 9.93], [-1.83, 2.38, 9.87], [-0.0, 3.95, 10.12], [-1.82, 2.56, 12.37], [0.0, 0.41, 12.56], [0.0, 4.16, 12.56], [-1.82, 5.75, 12.75], [0.0, 4.33, 14.98], [-1.82, 2.18, 15.17], [-1.82, 5.93, 15.17], [0.0, 0.03, 15.36], [-1.82, 6.11, 17.6], [0.0, 3.95, 17.79], [0.0, 0.2, 17.79], [-1.82, 1.8, 17.97], [-0.02, 0.38, 20.21], [-1.81, 5.72, 20.36], [-1.81, 1.94, 20.46], [-0.04, 3.58, 20.72], [-1.86, 2.19, 22.83], [0.24, 7.51, 23.18], [-3.77, 3.7, 23.05], [-1.91, 5.31, 24.12], [2.59, 6.77, 50.26], [-11.93, 7.29, 49.1], [0.31, 0.92, 48.67], [-8.88, 5.6, 48.71], [-4.68, 10.51, 48.27], [-8.51, 12.63, 47.34], [-5.28, 3.83, 47.31], [-0.67, 8.56, 46.71], [-10.67, 13.63, 46.33], [-1.85, 2.16, 46.0], [-5.04, 10.68, 45.68], [-10.74, 6.69, 45.18], [-6.17, 4.25, 44.93], [-1.57, 8.99, 44.33], [-12.95, 7.75, 44.32], [-2.28, 2.32, 43.35], [2.01, 7.2, 43.22], [-7.24, 11.92, 42.9], [-9.61, 13.11, 42.53], [-4.48, 10.48, 42.25], [-9.91, 6.26, 41.16], [-4.79, 3.63, 40.88], [-7.15, 4.82, 40.51], [-1.81, 2.04, 40.19], [2.48, 6.93, 40.06], [-1.43, 9.01, 39.09], [-12.82, 7.75, 39.08], [-8.2, 12.47, 38.49], [-3.63, 10.03, 38.18], [-9.37, 6.03, 37.74], [2.05, 7.08, 37.43], [-3.68, 3.08, 36.98], [-13.7, 8.16, 36.68], [-9.08, 12.86, 36.08], [-5.87, 4.11, 36.07], [-9.8, 6.19, 35.1], [-5.51, 11.07, 34.97], [-0.16, 8.29, 34.65], [-2.53, 9.48, 34.28], [2.6, 6.84, 34.0], [-2.84, 2.63, 32.92], [-12.3, 7.5, 32.64], [-0.08, 1.18, 32.27], [-9.33, 5.91, 31.95], [-5.03, 10.79, 31.82], [-8.95, 12.87, 30.85], [-5.73, 4.08, 30.76], [-0.98, 8.68, 29.99], [-11.16, 13.91, 29.87], [-2.19, 2.25, 29.19], [-5.45, 10.82, 29.15], [-11.27, 7.0, 28.88], [-6.62, 4.29, 28.39], [-2.05, 9.26, 27.68], [-13.63, 7.67, 27.75], [-2.5, 2.17, 26.59], [1.93, 7.31, 26.26], [-7.38, 12.16, 27.06], [-9.69, 13.14, 26.03], [-9.23, 6.05, 25.62], [0.76, 3.02, 50.26], [-10.11, 11.04, 49.1], [2.13, 4.67, 48.67], [-7.06, 9.35, 48.71], [-6.5, 6.76, 48.27], [-10.34, 8.88, 47.34], [-3.46, 7.58, 47.31], [-2.5, 4.82, 46.71], [-12.5, 9.88, 46.33], [-0.02, 5.91, 46.0], [-6.86, 6.93, 45.68], [-8.91, 10.44, 45.18], [-4.35, 8.0, 44.93], [-3.39, 5.24, 44.33], [-11.12, 11.5, 44.32], [-0.46, 6.07, 43.35], [0.18, 3.45, 43.22], [-9.06, 8.17, 42.9], [-11.43, 9.36, 42.53], [-6.3, 6.73, 42.25], [-8.09, 10.01, 41.16], [-2.96, 7.38, 40.88], [-5.33, 8.57, 40.51], [0.01, 5.79, 40.19], [0.66, 3.18, 40.06], [-3.26, 5.26, 39.09], [-11.0, 11.5, 39.08], [-10.02, 8.72, 38.49], [-5.46, 6.28, 38.18], [-7.55, 9.78, 37.74], [0.23, 3.33, 37.43], [-1.86, 6.83, 36.98], [-11.87, 11.91, 36.68], [-10.91, 9.11, 36.08], [-4.05, 7.86, 36.07], [-7.98, 9.94, 35.1], [-7.33, 7.32, 34.97], [-1.99, 4.54, 34.65], [-4.36, 5.73, 34.28], [0.77, 3.09, 34.0], [-1.02, 6.38, 32.92], [-10.48, 11.25, 32.64], [1.74, 4.93, 32.27], [-7.5, 9.66, 31.95], [-6.86, 7.04, 31.82], [-10.77, 9.12, 30.85], [-3.83, 7.72, 30.65], [-2.72, 5.18, 29.88], [-12.95, 10.18, 29.89], [-0.37, 6.18, 29.19], [-7.27, 7.18, 29.17], [-9.38, 10.73, 28.93], [-4.91, 8.22, 28.34], [-3.74, 5.41, 27.45], [-11.56, 11.5, 27.73], [-1.36, 5.79, 25.92], [-0.18, 3.51, 26.39], [-9.24, 8.37, 27.02], [-11.44, 9.51, 25.94], [-7.19, 9.71, 25.8]], "largest_force_eV_per_A": 0.071}, "notes_on_the_results": {"warnings": ["The joined cell has rearranged, moving an atom of Se in Sb₂Se₃ by 1.8 Å, and another search could end elsewhere."]}, "run_times": ["structure search with the learned potential PET-MAD and D3 (260 atoms): 420 s on 16 vCPUs (AMD EPYC).", "r²SCAN+rVV10 potentials and edges of a bulk crystal in our DFT code, 2 runs (4 to 20 atoms): 7 to 27 s each on 16 vCPUs (AMD EPYC).", "HSE06 band edges of a bulk crystal in our DFT code (4 atoms): 38 s on 16 vCPUs (AMD EPYC).", "HSE06 band edges of a bulk crystal in our DFT code (20 atoms): 43 s on 16 vCPUs (AMD EPYC).", "r²SCAN+rVV10 relaxation of a slab in our DFT code (260 atoms): 3,649 s on 60 vCPUs (Intel Xeon).", "r²SCAN+rVV10 relaxation of a slab in our DFT code, 4 runs (120 to 260 atoms): 222 to 4,221 s each on 16 vCPUs (Intel Xeon).", "r²SCAN+rVV10 single point of a slab in our DFT code (260 atoms): 1,072 s on 60 vCPUs (Intel Xeon).", "r²SCAN+rVV10 single point of a slab in our DFT code, 2 runs (120 to 140 atoms): 75 to 554 s each on 16 vCPUs (Intel Xeon).", "r²SCAN+rVV10 relaxation of a slab in our DFT code, with no result as it stopped with an error, 2 runs: 832 to 1,166 s each on 16 vCPUs (Intel Xeon)."]}